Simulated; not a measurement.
{"property": "nucleation of a metal on a surface: a small cluster, flat against heaped", "metal": "Ru", "atoms": 3, "substrate": "monolayer MoS₂", "series": ["Ru clusters on monolayer MoS₂, by the number of atoms", "Clusters of 3 atoms on monolayer MoS₂, by the metal", "Clusters of 3 Ru atoms, by the substrate"], "slab": "It's one free-standing layer. Its cell has 48 atoms.", "method": "Plane-wave PAW DFT, with a dipole correction, a 2×2 k-mesh and 0.03 eV of Gaussian smearing, from which the energies are extrapolated to none. r²SCAN+rVV10 (cutoff 450 eV) chose the structures. PBEsol (420 eV) and rev-vdW-DF2 (420 eV) relaxed those again wherever they give a value, with no wider search. Each of these has its own lattice constant. In the DFT code each final energy had a search for lower electronic states with collinear spins, which doesn't try every magnetic order. There is no spin–orbit, zero-point or thermal term, and no vibrations were calculated. The free atom is in each method's lowest state, which needn't be the real atom's.", "search": "The learned potentials PET-MAD-S v1.6.0 and PET-OMat-S v1.0.0 (with D3) and a third one relaxed 370 random, grown and altered starts, and any that split or came within 4.3 Å of its periodic image was dropped. r²SCAN+rVV10 at 450 eV on a 1×1 k-mesh shifted off Γ began to relax 18 of their low structures, and went on with 2, of which 2 had the full settings. A potential also chose some of the relaxations' steps, but every structure here ends on DFT's own forces (at most 0.06 eV/Å, or 0.08 in the other relaxed methods).", "definitions": "A cluster is heaped if an atom sits on top of others, or stands over 1.2 Å above one and clearly further from the slab, so an upright one counts. Any other is called flat, and can be tilted, puckered or even three-dimensional. Either may be a saddle. One under which a bond of the slab has parted counts apart, as reacted. Reactions, alloying and defects weren't searched for. But for their difference, the energies are of the lower of flat and heaped, and a positive binding is a gain.", "known_errors": "This method missed our own marks against measurements. In r²SCAN+rVV10, dimers' binding on metals had a median error of 47% (0.09 eV; always guessing the measured median gives 34%), too strong in 6 of 14, with the right sign in 10 of 11 changes over 0.1 eV. Lone atoms' binding, nearly all on metals, had a median error of 26% (0.53 eV; always guessing the measured median gives 15%), too strong in 21 of 26, with the right sign in 48 of 62 changes over 0.1 eV. Whether the flat cluster of six is the lower gave the observed wetting in 50 of 59 pairs, and wrongly said 'wets' in 9 and 'does not wet' in 0, while guessing that metals alone are wetted gets 50. No nitride, silica or passivated face was among these. A search of twice the effort from another seed, on 25 random pairs of this sort, ended over 0.1 eV lower for 8 of 129 structures and as much higher for 1 (by at most 1.2 eV, or 11% of that one's binding against free atoms). It found 6 forms that the first hadn't, and missed 3. With a denser mesh (and a metal one layer thicker) or a wider sheet, the binding per atom of 12 clusters of four against free atoms moved by at most 0.09 eV (2%). Heaped less flat moved by at most 0.11 eV (10% of its mean size), but for one case whose new search missed the lowest heap, by 2.0 eV.", "doubts": ["Some of these results are doubtful; see the notes after them."], "energies_eV": {"heaped less flat, for the whole cluster (positive if flat is lower)": {"r²SCAN+rVV10": 0.41, "PBEsol": 1.05, "rev-vdW-DF2": 0.68}, "binding per atom, against lone adatoms": {"r²SCAN+rVV10": 0.83, "PBEsol": 1.12, "rev-vdW-DF2": 1.03}, "binding of the last atom, against a lone adatom": {"r²SCAN+rVV10": 1.71, "PBEsol": 2.12, "rev-vdW-DF2": 1.98}, "energy per atom over the bulk metal": {"r²SCAN+rVV10": 3.0, "PBEsol": 2.89, "rev-vdW-DF2": 2.94}, "binding per atom, against free atoms": {"r²SCAN+rVV10": 3.67, "PBEsol": 4.88, "rev-vdW-DF2": 4.22}}, "agreement_on_the_sign": {"heaped less flat, for the whole cluster (positive if flat is lower)": "all 3 methods agree", "binding per atom, against lone adatoms": "all 3 methods agree"}, "structures_in_r²SCAN+rVV10": {"surface_cell_ang": [[12.69, 0.0], [6.34, 10.99]], "flat": {"shape": "planar", "raised_atoms": 0, "distances_between_neighbours_ang": [2.77, 2.77, 2.77], "each_atom's_nearest_in_the_slab_ang": ["S 2.14, S 2.14, S 2.36", "S 2.14, S 2.14, S 2.36", "S 2.14, S 2.14, S 2.36"], "heights_over_the_clean_slab's_highest_atom_but_H_ang": [1.18, 1.19, 1.18], "largest_move_of_a_slab_atom_but_H_ang": 0.46, "bader_charge_e": 0.78, "atoms'_Hirshfeld_moments_muB": [0.0, 0.0, 0.0], "moment_of_the_cell_muB": 0.0, "highest_filled_and_lowest_empty_level_on_the_mesh_from_the_vacuum_eV": [-5.02, -4.39], "binding_within_the_cluster_lifted_off_and_frozen_eV": 4.85, "binding_of_that_frozen_cluster_to_the_slab_eV": 6.16, "distance_to_its_periodic_image_ang": 9.9, "atoms_from_its_middle_ang": ["Ru -1.38 0.80 0.00", "Ru 1.38 0.80 0.00", "Ru 0.00 -1.60 0.00"], "nearest_slab_atoms_ang": ["S 0.00 2.17 -0.88", "S 1.88 -1.08 -0.89", "S -1.86 -1.07 -0.92", "S 0.00 -3.63 -1.20", "S -3.14 1.82 -1.20", "S 3.14 1.81 -1.20", "Mo 0.00 -1.78 -2.73", "Mo -1.54 0.89 -2.73", "Mo 1.54 0.89 -2.73"]}, "heaped": {"shape": "planar", "raised_atoms": 1, "distances_between_neighbours_ang": [2.41, 2.41, 2.69], "each_atom's_nearest_in_the_slab_ang": ["S 2.15, S 2.30, S 2.35", "S 3.25", "S 2.15, S 2.30, S 2.35"], "heights_over_the_clean_slab's_highest_atom_but_H_ang": [1.27, 3.15, 1.27], "largest_move_of_a_slab_atom_but_H_ang": 0.15, "bader_charge_e": 0.66, "atoms'_Hirshfeld_moments_muB": [0.4, 2.7, 0.4], "moment_of_the_cell_muB": 4.0, "highest_filled_and_lowest_empty_level_on_the_mesh_from_the_vacuum_eV": [-4.57, -4.01], "binding_within_the_cluster_lifted_off_and_frozen_eV": 6.21, "binding_of_that_frozen_cluster_to_the_slab_eV": 4.39, "distance_to_its_periodic_image_ang": 10.0, "atoms_from_its_middle_ang": ["Ru 0.87 -1.05 -0.63", "Ru -0.39 -0.23 1.25", "Ru -0.48 1.28 -0.63"], "nearest_slab_atoms_ang": ["S -0.65 -0.38 -1.99", "S 2.67 -0.30 -1.84", "S 1.07 2.47 -1.84", "S 1.03 -3.06 -1.84", "S -2.14 2.42 -1.84", "Mo -0.56 1.53 -3.49", "Mo 1.05 -1.25 -3.49"]}}, "lone_adatom": {"binding_against_the_free_atom_eV": {"r²SCAN+rVV10": 2.84, "PBEsol": 3.76, "rev-vdW-DF2": 3.19}, "in_r²SCAN+rVV10": {"each_atom's_nearest_in_the_slab_ang": ["S 2.24, S 2.24, S 2.24"], "heights_over_the_clean_slab's_highest_atom_but_H_ang": [1.2], "largest_move_of_a_slab_atom_but_H_ang": 0.14, "bader_charge_e": 0.42, "atoms'_Hirshfeld_moments_muB": [1.3], "moment_of_the_cell_muB": 2.0, "highest_filled_and_lowest_empty_level_on_the_mesh_from_the_vacuum_eV": [-5.03, -4.4]}}, "free_atom's_unpaired_electrons": {"r²SCAN+rVV10": 4.0, "PBEsol": 4.0, "rev-vdW-DF2": 4.0, "HSE06+D3(BJ)": 4.0}, "bulk_metal_cohesive_energy_eV": {"r²SCAN+rVV10": 6.67, "PBEsol": 7.77, "rev-vdW-DF2": 7.16}, "clean_slab_in_r²SCAN+rVV10": {"band_edges_from_the_vacuum_on_a_3x3_mesh_through_Gamma_eV": [-6.16, -4.39]}, "other_runs": "Those of the lone adatom, the clean slab and the other references are in this pair's record of two atoms, and each smaller cluster's in its own.", "notes_on_the_results": {"doubts": ["With 2 Ru a reacted structure lies lower in r²SCAN+rVV10, so the intact ones that the energies use are only metastable.", "The program questioned the state or energy of the heaped cluster of 2 in HSE06+D3(BJ) (dispersion_reference_change)."]}, "run_times": ["relaxations with a learned potential, and not DFT, 4 runs (51 atoms): 1 to 8 s each on one shared H100.", "search for a cluster's structures on the learned potential PET-MAD-S v1.6.0 (51 atoms): 170 s on 8 vCPUs (Intel Xeon).", "search for a cluster's structures on the learned potential PET-OMat-S v1.0.0 (51 atoms): 194 s on 8 vCPUs (AMD EPYC).", "r²SCAN+rVV10 points of a first look at a cluster, in the DFT code, 9 runs (51 atoms): 108 to 217 s each on 8 vCPUs (AMD EPYC).", "r²SCAN+rVV10 points of a first look at a cluster (first steps chosen on PET-MAD-S v1.6.0, corrected to them), in the DFT code, 6 runs (51 atoms): 132 to 327 s each on 8 vCPUs (AMD EPYC).", "r²SCAN+rVV10 points of a first look at a cluster (first steps chosen on PET-OMat-S v1.0.0, corrected to them), in the DFT code, 3 runs (51 atoms): 163 to 278 s each on 8 vCPUs (AMD EPYC).", "r²SCAN+rVV10 points that relax a cluster (first steps chosen on PET-OMat-S v1.0.0, corrected to them), in the DFT code, 2 runs (51 atoms): 65 to 74 s each on 8 vCPUs (AMD EPYC).", "r²SCAN+rVV10 points that relax a cluster, with the search for lower states (first steps chosen on PET-OMat-S v1.0.0, corrected to them), in the DFT code, 2 runs (51 atoms): 186 to 270 s each on 16 vCPUs (AMD EPYC).", "PBEsol points that relax a cluster, with the search for lower states (first steps chosen on PET-OMat-S v1.0.0, corrected to them), in the DFT code, 2 runs (51 atoms): 74 to 84 s each on 16 vCPUs (AMD EPYC).", "rev-vdW-DF2 points that relax a cluster, with the search for lower states (first steps chosen on PET-OMat-S v1.0.0, corrected to them), in the DFT code, 2 runs (51 atoms): 96 to 97 s each on 16 vCPUs (AMD EPYC).", "r²SCAN+rVV10 single points of a cluster lifted off its slab, with the search for lower states, in the DFT code, 2 runs (3 atoms): 116 to 130 s each on 8 vCPUs (AMD EPYC)."]}